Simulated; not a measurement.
{"formula": "Fr3InGa8", "space_group": "I-4m2", "property": "Bader charges", "method": {"name": "r²SCAN, with Bader's analysis of the density", "program": "our DFT code", "known_error": "In our tests on over 100 crystals, our DFT code's and VASP's mean charges of an element differed by 0.01 e in the median, and by about 0.3 e at most, in perchlorates, where our DFT code's match a calculation with all the electrons."}, "notes": ["Sites are numbered by element in the order of the structure's list, and are given only where an element's atoms differ by 0.05 e or more.", "A Bader charge is not an oxidation state: in a salt it's usually smaller, and in an alloy it also counts how the atoms share the space.", "Our own script averages the atoms' charges, and gives any maximum of the density on a bond between two like atoms of a non-metal or metalloid to those atoms.", "The values leave out spin–orbit coupling.", "The remaining notes are on the crystal's structure and ground state.", "Nearly all the compounds of Fr from which the hull is built are copies of like elements' compounds, so a missing competing phase is likelier than usual."], "caution": "The crystal's structure or ground state is in some doubt; see the notes after the results.", "values": {"mean_charges_e": {"Fr": 0.68, "In": -0.05, "Ga": -0.25}, "charges_of_unlike_sites_e": {"Ga1": -0.2, "Ga2": -0.29}, "mean_basin_volumes_Å3": {"Fr": 37.9, "In": 29.6, "Ga": 24.4}}, "structure": {"cell": {"a": 6.549, "c": 15.798}, "sites": [["Fr", "2a", 0, 0, 0], ["Fr", "4f", 0, 0.5, 0.1292], ["In", "2b", 0, 0, 0.5], ["Ga", "8i", 0.2085, 0, 0.2254], ["Ga", "8i", 0.3123, 0, 0.3816]], "relaxed_in": "r²SCAN", "starting_structure": "a guess, made by putting other elements into another crystal's structure, with its cell estimated from like compounds, by learned potentials and a fit to DFT's volumes"}, "ground_state": {"method": "r²SCAN", "program": "our DFT code", "energy_above_hull_meV_per_atom": 0, "magnetic_order": "none"}, "notes_on_the_results": {"notes": ["The remaining notes are on the crystal's structure and ground state.", "In r²SCAN, a gap as narrow as this crystal's is often half the real one, or less."]}, "run_times": {"this_property": ["Our DFT code, r²SCAN single point with Bader charges (12 atoms, 147 k-points): 50 s on 4 vCPUs (Intel Xeon)."]}}